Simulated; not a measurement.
{"material": "Pm-3m FeCo(110) on P-4m2 AlInAs₂(100) [zincblende (110)]", "family": "metals on semiconductors and insulators", "design": {"substrate": "AlInAs2", "film": "FeCo", "fit": 1}, "method": "One abrupt interface between two stoichiometric slabs in vacuum, at 0 K, with the film strained to the substrate. Indices are on the axes of each space group's standard setting. Each crystal was relaxed beforehand in r²SCAN+rVV10 in VASP. The learned potential PET-MAD ranked its faces and endings, and with D3 chose the arrangement, and but for magnetic metals and some other magnets set the film's thinning and inner displacements and each slab's far face, which DFT holds as they are. r²SCAN+rVV10 in our DFT code (PAW, 480 eV, dipole correction) relaxed up to 6 Å on each side of the interface, and the same atoms of each slab alone, for up to three pairs of endings. The values are those of the pair with the highest work of separation less the cost of its two cuts, which is the potential's less what the bare slabs gain in DFT. Band edges are those of the unstrained bulk crystals in HSE06, plus any spin–orbit shift from r²SCAN in VASP, lined up by the atoms' potentials in each slab's middle, and followed to the interface along any field there.", "check_against_measurements": {"summary": "The barriers were compared with published measurements on 249 pairs, whatever face was measured and with a pair's two barriers related by its measured gap, and were 0.45 eV off for electrons and 0.53 for holes (root mean square), with the largest misses on wide gaps. Their differences between two substrates under one metal beat predicting none, though for electrons only narrowly without the gaps of over 5 eV, but those between two metals on one substrate didn't: they were 0.44 eV off against 0.38, though 70% of those measured at 0.2 eV or more had the right sign. The works were compared with those of 62 pairs, mostly from liquid drops on ceramics or glass and then raised by 28% (the median by which the solid metals' calculated surface energies exceed their liquids' measured surface tensions), and were 0.76 J/m² too high on average, most of all on nitrides, SiC and diamond, and their differences were worse than predicting none (1.04 against 0.54 J/m²). The dipole is unchecked. Where two metals' barriers were calculated to differ by 0.65 eV or more, the measured difference was typically a third of that, so a ranking of metals is the calculation's, and may not hold in real contacts. The 25 electron barriers that were calculated at 0.6 eV or less, with 1.5 eV or more for holes, were 0.5 eV too low on average. About a fifth of the library was added after this comparison: most of its magnets, ordered alloys and semimetals, every crystal of over 24 atoms, and those with Pr, Nd or a noble gas. Eleven electron barriers with those metals, seven of them Cr's, were then 0.77 eV off, or 0.43 without Cr on BN, which was 2.2 eV too low. Three more were stopped unfinished.", "properties": {"electron barrier": {"bar": "missed, with an error in a change of substrate of 0.63 eV, against a bar of 0.40 and 1.31 for predicting no change", "least_change_taken_as_resolved": "0.65 eV"}, "hole barrier": {"bar": "missed, with an error in a change of substrate of 0.80 eV, against a bar of 0.40 and 1.71 for predicting no change", "least_change_taken_as_resolved": "0.8 eV"}}, "failed": {"a barrier's change between two metals on one substrate": "an error of 0.44 eV, against a bar of 0.40 and 0.38 for predicting no change", "work of separation": "an error in a change of 1.04 J/m², against a bar of 0.45 and 0.54 for predicting no change"}}, "known_limit": "Against measurements of liquid metals on crystals with a gap, this method's works of separation did worse than predicting no change. They are those of ideal, clean faces, and can be many times the measured ones, above all on diamond, SiC and nitrides.", "warnings": ["Under this face, AlInAs₂'s ordered cell has planes with unlike shares of In and Al, where a random alloy's are alike. So its bare levels and the values belong to this ordering and ending, and needn't be the alloy's.", "AlInAs₂ is a small ordered cell, which stands for a crystal whose mixed atoms are usually disordered. Its gap and band edges may differ from a random one's by a few tenths of an eV.", "Nothing tests how far the two crystals would react in time, or whether this interface could be grown. Other faces, endings or oxygen contents can give very different values."], "substrate": {"formula": "AlInAs2", "space_group": "P-4m2", "lattice_lengths_A": [4.14, 4.14, 5.898], "face": "(100)", "cells_in_the_ending": 1, "outer_planes_before_relaxing": "AlAs, InAs at 2.1 Å", "on_the_relaxed_bare_face": "each element's outermost atom lies at a depth of 0.0 Å for As, 0.8 Å for Al and 2.2 Å for In", "hse06_gap_eV": 1.4, "r2scan_rvv10_gap_without_spin_orbit_coupling_eV": 1.22, "spin_orbit_coupling_included": true, "bare_ionisation_energy_eV": 5.45, "bare_electron_affinity_eV": 4.05}, "film": {"formula": "FeCo", "space_group": "Pm-3m", "lattice_lengths_A": [2.828, 2.828, 2.828], "face": "(110)", "cells_in_the_ending": 1, "outer_planes_before_relaxing": "FeCo, FeCo at 2.0 Å", "on_the_relaxed_bare_face": "each element's outermost atom lies at a depth of 0.0 Å for Fe and 0.0 Å for Co", "note": "The lattice lengths are the unstrained crystal's, and the bare levels the strained film's.", "bare_work_function_eV": 4.88}, "fit": "2 cells of FeCo(110) on 1 of AlInAs₂(100), with [1-10] along [010], in 24.4 Å² and 48 atoms; the film is strained by +4.3% and +3.5% in the plane and −4.3% along its normal", "values": {"electron_barrier_eV": 0.27, "hole_barrier_eV": 1.13, "work_of_separation_J_per_m2": 2.49, "shortest_distance_across_A": 2.36, "interface_dipole_eV": 0.57}, "standard_errors": {}, "definitions": {"electron_barrier_eV": "The substrate's conduction edge less the Fermi level.", "hole_barrier_eV": "The Fermi level less the substrate's valence edge.", "work_of_separation_J_per_m2": "The energy to part the interface into two relaxed slabs, with the film still strained.", "shortest_distance_across_A": "The shortest distance between an atom of the substrate and one of the film.", "interface_dipole_eV": "How far joining raises the film's levels against the substrate's, from where a common vacuum level puts them."}, "search": ["the learned potential PET-MAD, with D3's dispersion, relaxed 32 placings of 2 pairs of endings, and has a work of separation of 2.73 J/m² for this one", "AlInAs₂ ends, before relaxing and in one cell of its face, in AlAs, InAs at 2.1 Å", "FeCo ends, before relaxing and in one cell of its face, in FeCo, FeCo at 2.0 Å", "AlInAs₂'s indices are on its ordered cell's axes, and its (100) is the (110) face of its parent zincblende", "the potential has no spin, and was given Cr in place of Fe and Ni in place of Co", "in the search, ferromagnetic FeCo kept its bulk's structure throughout"], "other_endings": ["in the same DFT with AlInAs₂ ending in InAs, AlAs at 2.1 Å, which ranks 0.20 J/m² behind: electron barrier 0.28 eV, hole barrier 1.12 eV, dipole +0.70 eV and work of separation 2.29 J/m², with a bare ionisation energy of 5.31 eV for AlInAs₂ and Fe–As nearest across (its joined cell's furthest atom, of As, moved 0.25 Å)"], "bonding": "shortest distance across 2.36 Å (Co–Al, the film's atom first); contacts within 1.17 times their covalent radii and 0.7 Å of both atoms' shortest: Co–Al 8.2 per nm² at 2.36–2.53 Å, Fe–As 8.2 per nm² at 2.44–2.49 Å, Co–As 8.2 per nm² at 2.74–2.77 Å, Fe–Al 8.2 per nm² at 2.78–2.81 Å", "structure": {"cell_A": [[4.14, 0.0, 0.0], [0.0, 5.898, 0.0], [0.0, 0.0, 48.0]], "symbols": "In As Al As In As Al As In As Al As In As Al As In As Al As In As Al As Fe Co Fe Co Fe Co Fe Co Fe Co Fe Co Fe Co Fe Co Fe Co Fe Co Fe Co Fe Co", "substrate_atoms": 24, "positions_from_the_learned_potential_A": [[4.14, 5.46, 7.4], [2.07, 4.08, 6.75], [2.07, 2.95, 8.93], [0.0, 1.6, 9.0], [0.0, 5.88, 11.09], [2.07, 4.27, 11.05], [2.07, 2.95, 13.14], [0.0, 1.6, 13.14], [0.0, 0.0, 15.21], [2.07, 4.3, 15.21], [2.07, 2.95, 17.28], [0.0, 1.6, 17.28], [0.0, 0.0, 19.35], [2.07, 4.3, 19.35], [2.07, 2.95, 21.42], [0.0, 1.6, 21.42], [0.0, 0.0, 23.49], [2.07, 4.3, 23.49], [2.07, 2.94, 25.52], [4.14, 1.61, 25.57], [0.01, 5.88, 27.61], [2.08, 4.28, 27.59], [1.98, 3.18, 29.78], [3.92, 1.47, 29.82], [2.33, 3.01, 41.25], [0.26, 4.48, 41.25], [0.26, 3.01, 39.34], [2.33, 4.48, 39.34], [2.33, 3.01, 37.42], [0.26, 4.48, 37.42], [0.26, 3.01, 35.51], [2.33, 4.48, 35.51], [2.33, 3.01, 33.59], [0.26, 4.48, 33.59], [0.26, 3.01, 31.68], [2.33, 4.48, 31.68], [2.33, 0.06, 41.25], [0.26, 1.54, 41.25], [0.26, 0.06, 39.34], [2.33, 1.54, 39.34], [2.33, 0.06, 37.42], [0.26, 1.54, 37.42], [0.26, 0.06, 35.51], [2.33, 1.54, 35.51], [2.33, 0.06, 33.59], [0.26, 1.54, 33.59], [0.26, 0.06, 31.68], [2.33, 1.54, 31.68]], "relaxed_positions_A": [[4.14, 5.46, 7.4], [2.07, 4.08, 6.75], [2.07, 2.95, 8.93], [0.0, 1.6, 9.0], [0.0, 5.88, 11.09], [2.07, 4.27, 11.05], [2.07, 2.95, 13.14], [0.0, 1.6, 13.14], [0.0, 0.0, 15.21], [2.07, 4.3, 15.21], [2.07, 2.95, 17.28], [0.0, 1.6, 17.28], [0.0, 0.0, 19.35], [2.07, 4.3, 19.35], [2.07, 2.95, 21.42], [0.0, 1.6, 21.42], [0.0, 0.0, 23.49], [2.07, 4.3, 23.49], [2.1, 2.94, 25.55], [4.17, 1.59, 25.57], [0.06, 5.89, 27.65], [2.13, 4.3, 27.6], [2.15, 3.25, 29.81], [4.23, 1.5, 29.83], [2.19, 3.02, 41.39], [0.12, 4.49, 41.39], [0.12, 3.02, 39.47], [2.19, 4.49, 39.47], [2.19, 3.02, 37.56], [0.12, 4.49, 37.56], [0.12, 3.01, 35.61], [2.19, 4.49, 35.61], [2.18, 2.97, 33.65], [0.11, 4.48, 33.68], [0.11, 3.15, 31.69], [2.18, 4.49, 31.82], [2.19, 0.07, 41.39], [0.12, 1.54, 41.39], [0.12, 0.07, 39.47], [2.19, 1.54, 39.47], [2.19, 0.07, 37.56], [0.12, 1.54, 37.56], [0.12, 0.07, 35.61], [2.19, 1.54, 35.61], [2.18, 0.1, 33.66], [0.11, 1.54, 33.62], [0.11, -0.06, 31.7], [2.18, 1.5, 31.65]], "largest_force_eV_per_A": 0.063}, "run_times": ["structure search with the learned potential PET-MAD and D3 (48 atoms): 82 s on 16 vCPUs (AMD EPYC).", "r²SCAN+rVV10 potentials and edges of a bulk crystal in our DFT code (4 atoms): 4 s on 16 vCPUs (AMD EPYC).", "HSE06 band edges of a bulk crystal in our DFT code (4 atoms): 7 s on 16 vCPUs (AMD EPYC).", "r²SCAN+rVV10 relaxation of a slab in our DFT code, 6 runs (24 to 48 atoms): 32 to 1,607 s each on 16 vCPUs (AMD EPYC, Intel Xeon).", "r²SCAN+rVV10 single point of a slab in our DFT code, 5 runs (24 to 48 atoms): 51 to 437 s each on 16 vCPUs (Intel Xeon)."]}